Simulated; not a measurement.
{"formula": "Ba4La3F17", "space_group": "P1", "property": "Bader charges", "method": {"name": "r²SCAN, with Bader's analysis of the density", "program": "our DFT code", "known_error": "In our tests on over 100 crystals, our DFT code's and VASP's mean charges of an element differed by 0.01 e in the median, and by about 0.3 e at most, in perchlorates, where our DFT code's match a calculation with all the electrons."}, "notes": ["A Bader charge is not an oxidation state: in a salt it's usually smaller, and in an alloy it also counts how the atoms share the space.", "Our own script averages the atoms' charges, and gives any maximum of the density on a bond between two like atoms of a non-metal or metalloid to those atoms.", "The remaining notes are on the crystal's structure and ground state.", "The gap of a halide in r²SCAN is typically 25 to 35% too narrow, by our tests."], "values": {"mean_charges_e": {"Ba": 1.74, "La": 2.37, "F": -0.83}, "mean_basin_volumes_Å3": {"Ba": 23.3, "La": 17.1, "F": 14.6}}, "structure": {"cell": {"a": 9.575, "b": 9.58, "c": 9.618, "alpha": 73.19, "beta": 72.69, "gamma": 72.92}, "sites": [["Ba", "1a", 0, 0, 0], ["Ba", "1a", 0.0385, 0.6337, 0.7905], ["Ba", "1a", 0.4296, 0.8388, 0.6953], ["Ba", "1a", 0.4717, 0.473, 0.4725], ["Ba", "1a", 0.6248, 0.7884, 0.0478], ["Ba", "1a", 0.6755, 0.4254, 0.8497], ["Ba", "1a", 0.7802, 0.0441, 0.6344], ["Ba", "1a", 0.8422, 0.6804, 0.425], ["La", "1a", 0.1157, 0.2763, 0.5822], ["La", "1a", 0.1969, 0.8938, 0.3498], ["La", "1a", 0.2624, 0.5638, 0.1227], ["La", "1a", 0.3387, 0.2129, 0.9074], ["La", "1a", 0.5791, 0.1249, 0.2713], ["La", "1a", 0.9097, 0.3534, 0.1942], ["F", "1a", 0.0092, 0.5758, 0.116], ["F", "1a", 0.0648, 0.2899, 0.9604], ["F", "1a", 0.0849, 0.7787, 0.2252], ["F", "1a", 0.1178, 0.0472, 0.5296], ["F", "1a", 0.1815, 0.4914, 0.3946], ["F", "1a", 0.1888, 0.762, 0.9057], ["F", "1a", 0.2053, 0.3045, 0.1642], ["F", "1a", 0.2261, 0.0891, 0.7778], ["F", "1a", 0.2441, 0.3903, 0.6911], ["F", "1a", 0.2735, 0.992, 0.0828], ["F", "1a", 0.2805, 0.7198, 0.5664], ["F", "1a", 0.3502, 0.4618, 0.9009], ["F", "1a", 0.3792, 0.6889, 0.2481], ["F", "1a", 0.3842, 0.199, 0.4781], ["F", "1a", 0.4348, 0.9413, 0.3254], ["F", "1a", 0.4749, 0.6575, 0.9536], ["F", "1a", 0.4844, 0.3915, 0.19], ["F", "1a", 0.518, -0.0018, 0.8255], ["F", "1a", 0.541, 0.149, 0.03], ["F", "1a", 0.5613, 0.2816, 0.7122], ["F", "1a", 0.5984, 0.5975, 0.5995], ["F", "1a", 0.6526, 0.9442, 0.4826], ["F", "1a", 0.6977, 0.2483, 0.3842], ["F", "1a", 0.7101, 0.566, 0.2821], ["F", "1a", 0.7242, 0.748, 0.7438], ["F", "1a", 0.7579, 0.9072, 0.1907], ["F", "1a", 0.7814, 0.2275, 0.0888], ["F", "1a", 0.8076, 0.5287, 0.9924], ["F", "1a", 0.8703, 0.8792, 0.8751], ["F", "1a", 0.8996, 0.1917, 0.7596], ["F", "1a", 0.9351, 0.4864, 0.6631], ["F", "1a", 0.9318, 0.3595, 0.4335], ["F", "1a", 0.9867, 0.0822, 0.2741], ["F", "1a", 0.9857, 0.8138, 0.5294]], "relaxed_in": "r²SCAN", "starting_structure": "a guess, made by putting other elements into another crystal's structure, and relaxing or resizing it with learned potentials"}, "ground_state": {"method": "r²SCAN", "program": "our DFT code", "energy_above_hull_meV_per_atom": 0, "magnetic_order": "none"}, "run_times": {"this_property": ["Our DFT code, r²SCAN single point with Bader charges (48 atoms, 60 k-points): 1.7 min on 16 vCPUs (Intel Xeon)."]}}